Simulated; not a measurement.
{"formula": "Ba2BN2F", "space_group": "Pnma", "property": "band gap", "method": {"name": "HSE06, without phonons or spin–orbit coupling, but for the values that name the coupling", "program": "dft", "known_error": "In our tests on 150 semiconductors to which it gave 1 to 4 eV, HSE06 missed the measured gap by 0.3 eV on average, and was up to about 1 eV too narrow in ionic ones."}, "structure": {"cell": {"a": 10.607, "b": 4.192, "c": 10.536}, "sites": [["Ba", "4c", 0.0287, 0.25, 0.1654], ["Ba", "4c", 0.1777, 0.25, 0.5144], ["B", "4c", 0.2226, 0.25, 0.8299], ["N", "4c", 0.1422, 0.25, 0.9293], ["N", "4c", 0.3111, 0.25, 0.7397], ["F", "4c", 0.4495, 0.25, 0.0949]], "relaxed_in": "r²SCAN", "starting_structure": "a guess, made by putting other elements into another crystal's structure, and relaxing or resizing it with learned potentials"}, "values": {"band_gap_eV": 3.69, "gap_type": "direct", "valence_top_at": "Γ", "conduction_bottom_at": "Γ", "least_direct_gap_eV": 3.69, "band_gap_with_spin_orbit_eV": 3.7}, "ground_state": {"method": "r²SCAN", "program": "dft", "energy_above_hull_meV_per_atom": 0, "band_gap_eV": 2.97, "magnetic_order": "none"}, "notes_on_the_results": {"notes": ["The gap with spin–orbit coupling is HSE06's, plus the 0.01 eV that the coupling adds to the gap in r²SCAN on this structure."]}, "run_times": {"this_property": ["HSE06 single point with band energies (24 atoms, 32 k-points, bands at 1 k-point): 24 s on 32 vCPUs (AMD EPYC).", "r²SCAN+SOC single point with band energies (24 atoms, 24 k-points, with a search for the band edges over many further k-points): 25 s on 16 vCPUs (AMD EPYC).", "Together these used 19 vCPU-minutes.", "Of these, the runs added for a study of the band edges with spin–orbit coupling (methods run: r²SCAN+SOC) used 6.7 vCPU-minutes.", "A calculation may also rest on runs that weren't added for it."]}}